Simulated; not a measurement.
{"formula": "Ti5VSe10", "space_group": "P-1", "property": "altermagnetism and spin splitting", "method": {"name": "r²SCAN", "program": "dft", "known_error": "Its classing of a given order agreed with a second analysis for all 137 antiferromagnets in our tests, so it is as sure as the calculated order and structure."}, "notes": ["These values belong to the calculated collinear order, which may well not be the real one, and another order would have others.", "The remaining notes are on the crystal's structure and ground state.", "Without a U, r²SCAN can turn an insulating sulfide or selenide with moments into a metal, as r²SCAN did GaV₄S₈ in our tests, though most such metals had no gap in HSE06 either.", "r²SCAN can give a metal moments that are too large, or that the real one lacks, and can choose the wrong order."], "caution": "The crystal's structure or ground state is in some doubt; see the notes after the results.", "structure": {"cell": {"a": 6.226, "b": 7.136, "c": 8.703, "alpha": 107.51, "beta": 110.47, "gamma": 90.36}, "sites": [["Ti", "1a", 0, 0, 0], ["Ti", "2i", 0.1817, 0.39, 0.3916], ["Ti", "2i", 0.4068, 0.7978, 0.7897], ["V", "1e", 0.5, 0.5, 0], ["Se", "2i", 0.0868, 0.7482, 0.5001], ["Se", "2i", 0.1213, 0.6517, 0.902], ["Se", "2i", 0.2862, 0.148, 0.8997], ["Se", "2i", 0.3119, 0.0518, 0.3014], ["Se", "2i", 0.4834, 0.5486, 0.304]], "relaxed_in": "r²SCAN", "starting_structure": "a guess, made by putting other elements into another crystal's structure, and relaxing or resizing it with learned potentials"}, "values": {"is_altermagnet": false, "largest_spin_moment_within_a_sphere_μB": 2.21}, "ground_state": {"method": "r²SCAN", "program": "dft", "energy_above_hull_meV_per_atom": 2, "magnetic_order": "antiferromagnetic", "kind_of_order_is_decided_in_this_method": false}, "notes_on_the_results": {"notes": ["In the calculated order, spins are parallel out to 3.49 Å, and opposed in all of the Ti2–Ti2 pairs at 3.52 Å and in all at 3.83 Å. That leaves out the Ti atoms with smaller moments. An element's sites are numbered as they come in the structure. The real crystal's pattern can be another.", "It isn't an altermagnet, since a translation takes one spin's atoms to the other's, which makes the two spins' bands the same at every k-point. None of the orders that were searched is one.", "The remaining notes are on the crystal's structure and ground state.", "The magnetic order is undecided, since the lowest states are too close to rank with confidence."]}}